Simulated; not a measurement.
{"title": "Os dissolved in NbB₂", "series": ["Guests in NbB₂, between the sites", "Guests in NbB₂, on the B site", "Guests in NbB₂, on the Nb site", "Os in conducting borides, oxides and phosphides, between the sites", "Os in conducting borides, oxides and phosphides, on a metal's site", "Os in conducting borides, oxides and phosphides, on a non-metal's site"], "method": "Plane-wave PAW DFT in our DFT code, in a neutral periodic cell of the ideal crystal, of fixed size, at 0 K, with no zero-point energy or spin–orbit coupling. The learned potential PET-OMat-S 1.0 proposed starting structures, and gives none of the values. r²SCAN relaxed them with quicker settings: a 2×2×2 k-mesh, a smearing of 0.2 eV, coarser grids, larger cores for a host's late metals, and plane waves that fade out around 390 eV. r²SCAN's energies are single points at those structures, on a 6×6×5 mesh (interpolated from a coarser one) with that cutoff at 570 eV and a search for lower electronic and magnetic states, and are extrapolated from a smearing of 0.1 eV to none. PBEsol, RPBE and optB86b-vdW gave single points on the coarse mesh, with spin only where r²SCAN has moments and with those structures stretched to each one's own lattice, and take r²SCAN's correction for the mesh.", "definitions": "A solution energy is that of putting one guest atom in the crystal, and is positive where that costs energy. The guest comes from hexagonal close-packed Os. A removed host atom joins its own pure element (body-centred cubic Nb; α-rhombohedral B), so energies for different sites aren't for one equilibrium. A relaxation volume is by how much the defect would swell the crystal at a fixed shape (which the bulk modulus also assumes), from the cell's pressure. The strain energy is roughly what that swelling would take off the solution energy, and hasn't been taken off.", "known_errors": "These solution energies haven't been checked against measurements. In tests, a final mesh 1.6 times as dense moved 9 solution energies by 0.03 eV on average (0.9% of their size, and 0.06 eV at most). Cells of twice the size moved 15 solution energies by 0.05 eV on average (1.4% of their size, and 0.19 eV at most). VASP in our DFT code's place moved 9 solution energies by 0.01 eV on average (0.3% of their size, and 0.03 eV at most).", "host": {"name": "NbB₂", "structure": "AlB₂ type", "space_group": "P6/mmm (191)", "r²SCAN lattice constants, Å": [3.102, 3.102, 3.324], "r²SCAN bulk modulus, GPa": 297, "supercell": "192 sites, at least 12.41 Å from their images", "formation energy, eV per atom": {"r²SCAN": -0.75, "PBEsol": -0.79, "RPBE": -0.71, "optB86b-vdW": -0.74}, "r²SCAN mean Bader charges, e": {"Nb": 1.42, "B": -0.71}}, "sites": {"on the Nb site": {"solution energy, eV": {"against pure Nb": {"r²SCAN": 3.59, "PBEsol": 3.71, "RPBE": 3.44, "optB86b-vdW": 3.59}}, "agreement": "r²SCAN, PBEsol, RPBE and optB86b-vdW put it from 3.44 to 3.71 eV, a spread of 8% of r²SCAN's value.", "in r²SCAN": {"guest's nearest atoms' distances, Å": {"B": [2.18, 2.18, 2.18, 2.18, 2.18, 2.18, 2.79, 2.79, 2.8, 2.8, 2.8, 2.8]}, "guest's Bader charge, e": -0.09, "guest's Bader volume, Å³": 14.9, "guest's moment, μB": 0.0, "relaxation volume, Å³": 1.0, "those distances in the perfect crystal, Å": {"B": [2.44, 2.44, 2.44, 2.44, 2.44, 2.44, 2.44, 2.44, 2.44, 2.44, 2.44, 2.44], "Nb": [3.1, 3.1, 3.1, 3.1, 3.1, 3.1]}, "guest's distance from the site, Å": 0.51, "largest move of a host atom, Å": 0.07, "strain energy of the fixed cell, eV": 0.0, "atoms around the guest (x y z from it, Å)": "B 0.00 -1.81 1.21; B -1.57 -0.91 1.21; B -1.57 0.91 1.21; B 0.00 1.82 1.21; B 1.57 -0.91 1.21; B 1.57 0.91 1.21; B 0.00 -1.76 -2.17; B 0.00 1.76 -2.17; B -1.52 -0.88 -2.17; B 1.52 -0.88 -2.17; B -1.52 0.88 -2.17; B 1.52 0.88 -2.17; Nb 0.00 0.00 2.88; Nb 1.55 -2.68 -0.53; Nb -1.55 -2.68 -0.53; Nb -1.55 2.68 -0.53; Nb 1.55 2.68 -0.53; Nb -3.10 0.00 -0.52; Nb 3.10 0.00 -0.52"}}, "on the B site": {"solution energy, eV": {"against pure B": {"r²SCAN": 3.49, "PBEsol": 3.91, "RPBE": 3.51, "optB86b-vdW": 3.66}}, "agreement": "r²SCAN, PBEsol, RPBE and optB86b-vdW put it from 3.49 to 3.91 eV, a spread of 12% of r²SCAN's value.", "in r²SCAN": {"guest's nearest atoms' distances, Å": {"B": [1.99, 1.99, 1.99]}, "guest's Bader charge, e": -1.36, "guest's Bader volume, Å³": 16.3, "guest's moment, μB": 0.0, "relaxation volume, Å³": 16.1, "those distances in the perfect crystal, Å": {"B": [1.79, 1.79, 1.79]}, "guest's distance from the site, Å": 0.0, "largest move of a host atom, Å": 0.2, "strain energy of the fixed cell, eV": 0.14, "atoms around the guest (x y z from it, Å)": "B 1.72 0.99 0.00; B -1.72 0.99 0.00; B 0.00 -1.99 0.00; Nb 0.00 1.87 1.81; Nb 0.00 1.87 -1.81; Nb -1.62 -0.95 1.81; Nb 1.62 -0.95 1.81; Nb 1.62 -0.95 -1.81; Nb -1.62 -0.95 -1.81; B -1.57 2.71 0.00; B 1.57 2.71 0.00; B -3.14 0.00 0.00; B 3.14 0.00 0.00; B 1.57 -2.73 0.00; B -1.57 -2.73 0.00; B 0.00 -0.01 3.35; B 0.00 -0.01 -3.35"}}, "added, as an interstitial": {"solution energy, eV": {"r²SCAN": 7.36, "PBEsol": 7.76, "RPBE": 7.2, "optB86b-vdW": 7.42}, "agreement": "r²SCAN, PBEsol, RPBE and optB86b-vdW put it from 7.20 to 7.76 eV, a spread of 8% of r²SCAN's value.", "in r²SCAN": {"form": "The guest is on a site of B, 0.05 Å from its centre. Empty or shared site: B (1.7 Å from the guest). An atom of B (2.0 Å from the guest) lies off the sites, 1.55 Å from an atom of B. An atom of B (2.0 Å from the guest) lies off the sites, 1.55 Å from an atom of B.", "guest's nearest atoms' distances, Å": {"B": [1.99, 1.99, 2.04, 2.04]}, "guest's moment, μB": 0.0, "relaxation volume, Å³": 25.5, "atoms around the guest (x y z from it, Å)": "B -1.69 1.05 0.00; B 1.69 1.05 0.00; B 0.00 -1.89 0.78; B 0.00 -1.89 -0.78; Nb 0.00 1.92 -1.82; Nb 0.00 1.92 1.82; Nb -1.65 -0.86 -1.89; Nb -1.65 -0.86 1.89; Nb 1.65 -0.86 -1.89; Nb 1.65 -0.86 1.89; B -1.45 -2.63 0.00; B 1.45 -2.63 0.00; B -3.12 0.05 0.00; B 3.12 0.05 0.00; B 1.57 2.77 0.00; B -1.57 2.77 0.00; B 0.00 0.05 3.38; B 0.00 0.05 -3.38; B -3.04 -1.73 0.00; B 3.04 -1.73 0.00", "strain energy of the fixed cell, eV": 0.34}}}, "notes_on_the_results": {"doubts": ["In r²SCAN this ideal crystal would gain by forming vacancies at any chemical potentials, so a real one probably differs from it, and nothing is given for an equilibrium."]}, "run_times": ["r²SCAN relaxation of the perfect supercell, in our DFT code (192 atoms): 84 s on 16 vCPUs (AMD EPYC).", "r²SCAN single points at the full cutoff, on the fine mesh with a search for lower electronic states, and on the coarse mesh, in our DFT code, 7 runs (192 to 193 atoms): 38 to 53 s each on one H100.", "single points in PBEsol, RPBE, optB86b-vdW, in our DFT code, 4 runs (192 to 193 atoms): 12 to 29 s each on one H100.", "relaxations of a reference crystal or molecule in each functional, in our DFT code, 8 runs (1 to 36 atoms): 7 to 83 s each on 8 vCPUs (AMD EPYC, AMD EPYC 9755, Intel Xeon 6975P-C).", "a search for single sites' forms with the learned potential PET-OMat-S 1.0, which only proposes structures, 2 runs (192 atoms): 71 to 101 s each on 4 vCPUs (Intel Xeon).", "r²SCAN relaxations of one site, in our DFT code, 2 runs (192 atoms): 358 to 544 s each on 8 vCPUs (AMD EPYC 9755).", "a search for forms and paths with the learned potential PET-OMat-S 1.0, which only proposes structures (193 atoms): 2,778 s on 8 vCPUs (AMD EPYC).", "a stretch of the search for the lowest path, which is many r²SCAN relaxations and elastic bands, in our DFT code, 2 runs (193 atoms): 378 to 2,327 s each on one H100.", "a search for forms and paths with the learned potential PET-MAD-S 1.6, which only proposes structures (193 atoms): 10,436 s on 8 vCPUs (AMD EPYC)."]}